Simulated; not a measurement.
{"property": "structure and energy of a dislocation's core", "host": "ZnTe", "host_structure": "zinc-blende", "dislocation": "Frank partial of interstitial type", "burgers_vector": "1/3⟨111⟩, 3.53 Å long", "line": "⟨110⟩", "fault_plane": "{111}", "form": "a bonding that the learned potential proposed", "series": "The Frank partial of interstitial type by host and by form, and the dislocations of ZnTe.", "cell": "A periodic cell of 312 atoms, 8.6 Å long along the line, has two straight dislocations of opposite sign, joined by a ribbon of extrinsic stacking fault. Each lies 22 Å from the nearest other, and the cell was strained to cancel its mean stress, except along the line. The two cores are chemically unlike, and can carry opposite charges, which shifts each one's electrostatic potential.", "method": "Plane-wave PAW DFT, at 0 K, with no vibrations or spin–orbit coupling. Every run has a cutoff of 330 eV (the middle of its fade, and below the program's default for many elements), with the DFT code's larger frozen core for Te, and Gaussian smearing of 0.01 eV. r²SCAN relaxed the structures, at its own lattice. The values in HSE06 and a dielectric-dependent r²SCAN hybrid (12.7% exact exchange, which is 1/ε∞ in r²SCAN) are single points on those. Each supercell's energy follows the DFT code's search for lower electronic states, magnetic ones included. Forces are under 0.005 eV/Å on a 1×1×2 k-mesh that is shifted by a quarter step. The final energies and bands are on Γ-centred meshes, of 1×1×6 in r²SCAN, and 1×1×4 in HSE06 and the dielectric-dependent r²SCAN hybrid.", "search": "Classical potentials, fitted to other crystals of this sort or to this one, relaxed 7854 starts from elasticity, some after heating. DFT relaxed 3 of their low or well-known forms. The learned potential PET-MAD then relaxed 480 random leaps from the lowest, and DFT relaxed 5 of its other forms. Only neutral, stoichiometric cells of this period were tried.", "definition": "Energies are for each Å of one dislocation, as the mean of the two. The excess is over the same atoms in the perfect crystal, and depends on this cell. The core's energy is that less the array's anisotropic elastic energy and the fault's, such that a lone dipole of width d along x has 2 E_core + 2 K ln(d/b) + γd. So it depends on the choice of b as the core's radius. The excess volume is the cell's over the crystal's for the same atoms, at the crystal's length along the line.", "known_errors": "This kind of calculation missed its check against measurements. Only 4 of 11 HSE06 level depths were within a factor of 1.5 (median error 61%), and those of partials in CdTe, ZnSe and GaN, which charge each other in these cells, were 680–850% too deep. r²SCAN matched 9 of 11 imaged forms, no better than guessing, missing AlN's edge and GaN's mixed core. Two spacings in CdTe were 1% and 11% too wide. Energies and bond lengths are unchecked. For the lowest forms of 12 partials and Lomer dislocations, a cell with 1.8 times the atoms changed the core's energy by 0.005 eV/Å (2%) on average, and the array's HSE06 gap by 0.05 eV (5%). Split and metallic cores can change several times as much. In 19 random cases, twice as many leaps from another seed found a lower form twice, by up to 0.015 eV/Å (4%), and once missed the first search's, by 0.07 eV/Å (12%). In 58 tests of r²SCAN, PBEsol and RPBE on small cells, these settings gave forces within 0.5% of those at 600 eV with the default cores.", "excess_energy_eV_per_ang": {"r²SCAN": 0.773, "HSE06": 0.769, "dielectric-dependent r²SCAN hybrid": 0.799}, "agreement": "They span 0.030 eV/Å, or 4% of their mean size.", "in_r²SCAN": {"core_energy_eV_per_ang": 0.626, "elastic_energy_eV_per_ang": 0.132, "prefactor_K_eV_per_ang": 0.228, "fault_energy_mJ_per_m2": 21, "excess_volume_ang3_per_ang": 1.1, "crystal": {"lattice_ang": {"a": 6.115}, "stiffness_GPa": {"C11": 72, "C12": 39, "C44": 34}}}, "forms": {"starts_that_gave_no_form_of_their_own": {"5/7 ring, with every atom fourfold": "It became another, higher form."}}, "Kohn_Sham_levels": {"about": "In eV above the perfect crystal's valence edge, as the potential at the atoms farthest from the cores places it, and at the mesh's k-points. They include the shifts from the array's strain and its fault. Where has_gap is false, bands overlap or are partly filled. bands has up to four filled and four empty ones that reach into the gap (in a magnetic cell each is one spin's), each as its lowest and highest level, its filling, and at its end nearest mid-gap its shares within 2.3 bonds of the Zn core and the Te core (where an even spread gives 0.12).", "r²SCAN": {"crystal's_gap": 1.8, "highest_filled_level": 0.44, "lowest_empty_level": 1.33, "has_gap": true}, "HSE06": {"crystal's_gap": 2.24, "highest_filled_level": 0.48, "lowest_empty_level": 1.79, "has_gap": true, "bands": [[-0.04, 0.14, 1.0, 0.37, 0.07], [-0.04, 0.21, 1.0, 0.43, 0.16], [-0.01, 0.27, 1.0, 0.2, 0.29], [-0.01, 0.48, 1.0, 0.0, 0.91], [1.79, 2.0, 0.0, 0.0, 0.85], [1.96, 2.04, 0.0, 0.21, 0.25], [2.01, 2.66, 0.0, 0.07, 0.68]]}, "dielectric-dependent r²SCAN hybrid": {"crystal's_gap": 2.5, "highest_filled_level": 0.47, "lowest_empty_level": 1.95, "has_gap": true}}, "structure_in_r²SCAN": {"about": "z is along the line, and y normal to {111}. The atoms nearest to a core are given as element, x, y and z in Å from its middle, and Löwdin charge in e (less the cell's mean). Atoms count as bonded within 1.2 times the crystal's bond, and like ones that share no unlike neighbour within 1.22 times their covalent radii's sum and 1.4 bonds (1.5 if both lack a neighbour). A core is named after the element of most of its oddly bonded atoms.", "cell_ang": [[22.53, -23.04, -0.14], [22.32, 23.04, -0.21], [0.0, 0.0, 8.65]], "Zn core": {"period_ang": 4.32, "in_8.65_ang_of_line": {"rings_of_3_4_5_or_7_atoms": {"5": 2, "7": 4}, "atoms_without_their_four_usual_neighbours": {"Zn bonded to 2 Te and 1 Zn": 4}}, "shortest_and_longest_bonds_ang": {"Zn–Te": [2.58, 2.8], "Zn–Zn": [2.35, 2.35]}, "least_and_greatest_bond_angle_deg": [75, 151], "least_and_greatest_Voronoi_volume_percent_over_the_crystal's": [-9.9, 7.8], "electron's_potential_energy_around_it_over_the_far_atoms'_eV": 0.01, "atoms": ["Zn 0.44 -0.57 8.37 0.66", "Zn 0.44 -0.57 4.04 0.66", "Zn 1.10 1.15 1.20 0.66", "Zn 1.10 1.15 5.52 0.66", "Te -1.56 -1.43 6.76 -1.08", "Te -1.56 -1.43 2.43 -1.08", "Zn -2.83 -0.29 0.21 1.02", "Zn -2.83 -0.29 4.54 1.02", "Te 2.29 -2.53 8.59 -1.11", "Te 2.29 -2.53 4.27 -1.11", "Te 3.53 0.65 6.52 -1.12", "Te 3.53 0.65 2.20 -1.12", "Te 0.77 3.53 6.54 -1.07", "Te 0.77 3.53 2.21 -1.07", "Te -2.85 2.50 0.13 -1.03", "Te -2.85 2.50 4.45 -1.03", "Zn 3.63 -1.92 6.42 1.06", "Zn 3.63 -1.92 2.10 1.06", "Zn -0.63 4.08 0.08 1.04", "Zn -0.63 4.08 4.40 1.04", "Zn -1.59 -4.20 6.71 1.03", "Zn -1.59 -4.21 2.38 1.03", "Zn 4.72 1.50 0.05 1.06", "Zn 4.72 1.50 4.37 1.06"]}, "Te core": {"period_ang": 4.32, "in_8.65_ang_of_line": {"rings_of_3_4_5_or_7_atoms": {"5": 2, "7": 8}, "atoms_without_their_four_usual_neighbours": {"Te bonded to 1 Te and 2 Zn": 2, "Te bonded to 1 Te and 3 Zn": 2, "Te bonded to 3 Zn": 2}}, "shortest_and_longest_bonds_ang": {"Zn–Te": [2.57, 2.86], "Te–Te": [2.78, 2.78]}, "least_and_greatest_bond_angle_deg": [86, 131], "least_and_greatest_Voronoi_volume_percent_over_the_crystal's": [-5.8, 20.7], "electron's_potential_energy_around_it_over_the_far_atoms'_eV": 0.01, "atoms": ["Te -0.03 0.88 0.90 -0.57", "Te -0.03 0.88 5.22 -0.57", "Zn 0.68 -1.46 2.11 1.03", "Zn 0.68 -1.46 6.43 1.03", "Zn -2.66 1.22 0.41 1.05", "Zn -2.66 1.22 4.74 1.05", "Te 2.20 -1.94 4.17 -1.01", "Te 2.20 -1.94 8.50 -1.01", "Te -1.47 -2.69 1.40 -1.04", "Te -1.47 -2.69 5.72 -1.04", "Te 0.72 3.34 1.97 -0.60", "Te 0.72 3.34 6.30 -0.60", "Te -3.92 0.43 2.53 -1.04", "Te -3.92 0.43 6.86 -1.04", "Zn -3.82 -2.17 2.31 1.06", "Zn -3.82 -2.17 6.64 1.06", "Zn -0.48 4.41 4.18 1.04", "Zn -0.48 4.41 8.51 1.04", "Zn 4.55 -0.65 8.44 1.03", "Zn 4.55 -0.65 4.12 1.03", "Zn 3.44 3.39 1.97 1.03", "Zn 3.44 3.39 6.29 1.03", "Te -2.97 3.82 0.05 -1.06", "Te -2.97 3.82 4.38 -1.06", "Te 4.51 2.21 4.14 -1.03", "Te 4.51 2.21 8.46 -1.03"]}}, "run_times": ["r²SCAN relaxations of a clean dipole's atoms and cell, in the DFT code, 5 runs (312 atoms): 55 to 86 s each on one H200.", "r²SCAN single point of a clean dipole, with a search for lower electronic states, in the DFT code (312 atoms): 39 s on one H200.", "HSE06 single point of a clean dipole, with a search for lower electronic states, in the DFT code (312 atoms): 61 s on one H200.", "dielectric-dependent r²SCAN hybrid single point of a clean dipole, with a search for lower electronic states, in the DFT code (312 atoms): 81 s on one H200.", "r²SCAN relaxations of the stacking fault alone, in the DFT code (14 atoms): 93 s on 8 vCPUs (AMD EPYC).", "a search for other forms of the cores, with the learned potential PET-MAD, 3 runs (312 atoms): 485 to 568 s each on 16 vCPUs (AMD EPYC).", "r²SCAN single point of the perfect supercell, with a search for lower electronic states, in the DFT code (288 atoms): 27 s on one H200.", "HSE06 single point of the perfect supercell, with a search for lower electronic states, in the DFT code (288 atoms): 41 s on one H200.", "dielectric-dependent r²SCAN hybrid single point of the perfect supercell, with a search for lower electronic states, in the DFT code (288 atoms): 61 s on one H200.", "r²SCAN relaxations of a clean dipole's atoms and cell, in the DFT code, 3 runs (312 atoms): 63 to 84 s each on one H100."]}